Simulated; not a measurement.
{"series": "Adsorption of the dimethylaminosilanes on hydroxylated β-Ga₂O₃(010), with 5.8 terminal OH and 5.8 bridging OH per nm²", "what_changes": "the number of amino groups", "about": "These values are gathered from the members' own records, and the series may have further members that aren't given here. A pair of members is compared in the methods that have both. The methods disagree on it if two put it in opposite orders, each by more than any stated margin, and it's otherwise too close to tell if one is within that margin. Signs are counted likewise. A percentage is null where the mean size is within the margin. Agreement between methods doesn't show that they're right.", "quantities": [{"quantity": "adsorption energy, in eV", "methods_and_checks": ["Plane-wave PAW DFT, with one adsorbate in a periodic slab's cell. A learned potential proposed the poses, r²SCAN+rVV10 relaxed the best, and the other functionals took its lowest structure, which they relaxed again on metals and left as it was elsewhere, so another form may be lower in them. Each value is for the lowest structure found in which the adsorbate stays whole, counted from the clean slab and the free adsorbate, and is negative for binding. A member that reacted in every start, or in effect in its lowest structure, is missing. Reactions weren't searched for and no barrier was calculated, so a member with no remark on a lower product may be only metastable too. Members can also differ in their cell, as each one's coverage shows, and unlike surfaces in their slab's thickness and in how fully they're ended."], "members": [{"member": "SiH4", "note": "0.7 per nm²; no bond to the surface; counted from a metastable form of the clean slab; its class is unchecked against measurements", "r²SCAN+rVV10": -0.35, "rev-vdW-DF2": -0.26, "RPBE-D3": -0.27, "HSE06-D3": -0.37, "ωB97M-V": -0.37}, {"member": "SiH3(NMe2)", "note": "0.7 per nm²; hydrogen-bonded; counted from a metastable form of the clean slab; its class is unchecked against measurements", "r²SCAN+rVV10": -0.76, "rev-vdW-DF2": -0.66, "RPBE-D3": -0.67, "HSE06-D3": -0.77, "ωB97M-V": -0.75}, {"member": "SiH(NMe2)3", "note": "0.7 per nm²; hydrogen-bonded; counted from a metastable form of the clean slab; its class is unchecked against measurements", "r²SCAN+rVV10": -0.99, "rev-vdW-DF2": -0.86, "RPBE-D3": -0.9, "HSE06-D3": -0.97, "ωB97M-V": -0.97}], "agreement": {"margin": 0.05, "all methods": {"on_each_member's_sign": {"agree": 3, "disagree": 0}, "on_each_pair's_order": {"agree": 3, "disagree": 0}}, "rev-vdW-DF2 against r²SCAN+rVV10": {"on_each_member's_sign": {"agree": 3, "disagree": 0}, "on_each_pair's_order": {"agree": 3, "disagree": 0}, "mean_difference": 0.107, "mean_absolute_difference_as_percent_of_the_mean_size": 15.2, "mean_absolute_difference_in_changes_between_members_as_percent_of_their_mean_size": 6.3}, "RPBE-D3 against r²SCAN+rVV10": {"on_each_member's_sign": {"agree": 3, "disagree": 0}, "on_each_pair's_order": {"agree": 3, "disagree": 0}, "mean_difference": 0.0867, "mean_absolute_difference_as_percent_of_the_mean_size": 12.4, "mean_absolute_difference_in_changes_between_members_as_percent_of_their_mean_size": 1.6}, "HSE06-D3 against r²SCAN+rVV10": {"on_each_member's_sign": {"agree": 3, "disagree": 0}, "on_each_pair's_order": {"agree": 3, "disagree": 0}, "mean_difference": -0.00333, "mean_absolute_difference_as_percent_of_the_mean_size": 2.4, "mean_absolute_difference_in_changes_between_members_as_percent_of_their_mean_size": 6.3}, "ωB97M-V against r²SCAN+rVV10": {"on_each_member's_sign": {"agree": 3, "disagree": 0}, "on_each_pair's_order": {"agree": 3, "disagree": 0}, "mean_difference": 0.00333, "mean_absolute_difference_as_percent_of_the_mean_size": 2.4, "mean_absolute_difference_in_changes_between_members_as_percent_of_their_mean_size": 6.3}}}]}